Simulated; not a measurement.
{"property": "nucleation of a metal on a surface: a small cluster, flat against heaped", "metal": "Al", "atoms": 5, "substrate": "graphene", "series": ["Al clusters on graphene, by the number of atoms", "Clusters of 5 atoms on graphene, by the metal", "Clusters of 5 Al atoms, by the substrate"], "slab": "It's one free-standing layer. Its cell has 50 atoms.", "method": "Plane-wave PAW DFT, with a dipole correction, a 4×4 k-mesh and 0.05 eV of Gaussian smearing, from which the energies are extrapolated to none. r²SCAN+rVV10 (cutoff 450 eV) chose the structures. PBEsol (420 eV) and rev-vdW-DF2 (420 eV) relaxed those again wherever they give a value, with no wider search. Each of these has its own lattice constant. In the DFT code each final energy had a search for lower electronic states with collinear spins, which doesn't try every magnetic order. There is no spin–orbit, zero-point or thermal term, and no vibrations were calculated. The free atom is in each method's lowest state, which needn't be the real atom's.", "search": "The learned potentials PET-MAD-S v1.6.0 and PET-OMat-S v1.0.0 (with D3) and a third one relaxed 470 random, grown and altered starts, and any that split or came within 4.3 Å of its periodic image was dropped. r²SCAN+rVV10 at 450 eV on a 2×2 k-mesh shifted off Γ began to relax 21 of their low structures, and went on with 7, of which 4 had the full settings. A potential also chose some of the relaxations' steps, but every structure here ends on DFT's own forces (at most 0.06 eV/Å, or 0.08 in the other relaxed methods).", "definitions": "A cluster is heaped if an atom sits on top of others, or stands over 1.2 Å above one and clearly further from the slab, so an upright one counts. Any other is called flat, and can be tilted, puckered or even three-dimensional. Either may be a saddle. One under which a bond of the slab has parted counts apart, as reacted. Reactions, alloying and defects weren't searched for. But for their difference, the energies are of the lower of flat and heaped, and a positive binding is a gain.", "known_errors": "This method missed our own marks against measurements. In r²SCAN+rVV10, dimers' binding on metals had a median error of 47% (0.09 eV; always guessing the measured median gives 34%), too strong in 6 of 14, with the right sign in 10 of 11 changes over 0.1 eV. Lone atoms' binding, nearly all on metals, had a median error of 26% (0.53 eV; always guessing the measured median gives 15%), too strong in 21 of 26, with the right sign in 48 of 62 changes over 0.1 eV. Whether the flat cluster of six is the lower gave the observed wetting in 50 of 59 pairs, and wrongly said 'wets' in 9 and 'does not wet' in 0, while guessing that metals alone are wetted gets 50. No nitride, silica or passivated face was among these. A search of twice the effort from another seed, on 25 random pairs of this sort, ended over 0.1 eV lower for 8 of 129 structures and as much higher for 1 (by at most 1.2 eV, or 11% of that one's binding against free atoms). It found 6 forms that the first hadn't, and missed 3. With a denser mesh (and a metal one layer thicker) or a wider sheet, the binding per atom of 12 clusters of four against free atoms moved by at most 0.09 eV (2%). Heaped less flat moved by at most 0.11 eV (10% of its mean size), but for one case whose new search missed the lowest heap, by 2.0 eV.", "doubts": ["Some of these results are doubtful; see the notes after them."], "energies_eV": {"heaped less flat, for the whole cluster (positive if flat is lower)": {"r²SCAN+rVV10": 0.14, "PBEsol": -0.3, "rev-vdW-DF2": -0.03}, "binding per atom, against lone adatoms": {"r²SCAN+rVV10": 0.97, "PBEsol": 0.8, "rev-vdW-DF2": 0.73}, "binding of the last atom, against a lone adatom": {"r²SCAN+rVV10": 1.9, "PBEsol": 1.91, "rev-vdW-DF2": 1.6}, "energy per atom over the bulk metal": {"r²SCAN+rVV10": 1.76, "PBEsol": 1.74, "rev-vdW-DF2": 1.52}, "binding per atom, against free atoms": {"r²SCAN+rVV10": 1.98, "PBEsol": 2.06, "rev-vdW-DF2": 1.83}, "binding against two clusters, of 3 and 2 atoms": {"r²SCAN+rVV10": 3.08, "PBEsol": 2.95, "rev-vdW-DF2": 2.63}}, "agreement_on_the_sign": {"heaped less flat, for the whole cluster (positive if flat is lower)": "the methods disagree", "binding per atom, against lone adatoms": "all 3 methods agree"}, "structures_in_r²SCAN+rVV10": {"surface_cell_ang": [[12.27, 0.0], [6.14, 10.63]], "flat": {"shape": "planar", "raised_atoms": 0, "distances_between_neighbours_ang": [2.48, 2.5, 2.5, 2.58, 2.58, 2.76, 2.76], "each_atom's_nearest_in_the_slab_ang": ["C 3.69", "C 3.84", "C 3.46", "C 3.69", "C 3.46"], "heights_over_the_clean_slab's_highest_atom_but_H_ang": [3.65, 3.8, 3.45, 3.65, 3.44], "largest_move_of_a_slab_atom_but_H_ang": 0.05, "atoms'_Hirshfeld_moments_muB": [-0.1, 0.0, 0.5, -0.1, 0.5], "moment_of_the_cell_muB": 1.0, "work_function_eV": 4.45, "binding_within_the_cluster_lifted_off_and_frozen_eV": 9.26, "binding_of_that_frozen_cluster_to_the_slab_eV": 0.64, "distance_to_its_periodic_image_ang": 7.3, "atoms_from_its_middle_ang": ["Al -0.60 -1.77 0.06", "Al 0.93 0.53 0.20", "Al 1.97 -1.72 -0.15", "Al -1.83 0.39 0.05", "Al -0.47 2.57 -0.16"], "nearest_slab_atoms_ang": ["C -0.40 2.58 -3.61", "C 2.06 -1.67 -3.61", "C -1.62 0.46 -3.63", "C -0.40 -1.67 -3.63", "C -1.63 3.29 -3.60", "C 2.06 -3.09 -3.60", "C 0.83 -0.96 -3.64", "C 0.83 3.29 -3.60", "C -0.40 1.17 -3.64", "C 3.29 -0.96 -3.60", "C 0.83 0.46 -3.64", "C -2.85 1.17 -3.61", "C -0.40 -3.09 -3.60", "C -1.63 -0.96 -3.62"]}, "heaped": {"shape": "three-dimensional", "raised_atoms": 1, "distances_between_neighbours_ang": [2.4, 2.63, 2.63, 2.64, 2.64, 2.75, 2.8, 3.43], "each_atom's_nearest_in_the_slab_ang": ["C 3.46", "C 4.59", "C 3.24", "C 3.48", "C 2.24, C 2.47"], "heights_over_the_clean_slab's_highest_atom_but_H_ang": [3.38, 4.63, 3.26, 3.41, 2.25], "largest_move_of_a_slab_atom_but_H_ang": 0.05, "bader_charge_e": 0.75, "atoms'_Hirshfeld_moments_muB": [0.0, 0.0, 0.0, 0.1, 0.0], "moment_of_the_cell_muB": 0.2, "work_function_eV": 3.63, "binding_within_the_cluster_lifted_off_and_frozen_eV": 8.96, "binding_of_that_frozen_cluster_to_the_slab_eV": 0.8, "distance_to_its_periodic_image_ang": 8.5, "atoms_from_its_middle_ang": ["Al 0.51 -1.86 0.00", "Al 1.02 0.40 1.24", "Al -1.89 -0.78 -0.13", "Al -0.94 1.67 0.03", "Al 1.30 0.57 -1.14"], "nearest_slab_atoms_ang": ["C 0.94 0.54 -3.34", "C 2.19 1.26 -3.33", "C 0.95 -0.89 -3.36", "C -0.29 1.26 -3.36", "C 3.42 0.54 -3.36", "C 2.18 2.68 -3.36", "C -1.51 -0.88 -3.35", "C 2.18 -1.59 -3.39"]}}, "lone_adatom": {"binding_against_the_free_atom_eV": {"r²SCAN+rVV10": 1.01, "PBEsol": 1.26, "rev-vdW-DF2": 1.11}, "in_r²SCAN+rVV10": {"each_atom's_nearest_in_the_slab_ang": ["C 2.53, C 2.53, C 2.53, C 2.53, C 2.54, C 2.54"], "heights_over_the_clean_slab's_highest_atom_but_H_ang": [2.08], "largest_move_of_a_slab_atom_but_H_ang": 0.02, "bader_charge_e": 0.84, "atoms'_Hirshfeld_moments_muB": [0.0], "moment_of_the_cell_muB": 0.0, "work_function_eV": 3.13}}, "free_atom's_unpaired_electrons": {"r²SCAN+rVV10": 1.0, "PBEsol": 1.0, "rev-vdW-DF2": 1.0}, "bulk_metal_cohesive_energy_eV": {"r²SCAN+rVV10": 3.74, "PBEsol": 3.81, "rev-vdW-DF2": 3.35}, "clean_slab_in_r²SCAN+rVV10": {"work_function_eV": 4.27}, "other_runs": "Those of the lone adatom, the clean slab and the other references are in this pair's record of two atoms, and each smaller cluster's in its own.", "notes_on_the_results": {"doubts": ["With 5 Al a learned potential gave a lower structure that came too near its periodic image, such as an endless chain, so a larger cell may hold a lower and longer shape."]}, "run_times": ["relaxations with a learned potential, and not DFT, 5 runs (55 atoms): 1 to 30 s each on one shared H100.", "search for a cluster's structures on the learned potential PET-MAD-S v1.6.0 (55 atoms): 210 s on 8 vCPUs (Intel Xeon).", "search for a cluster's structures on the learned potential PET-OMat-S v1.0.0 (55 atoms): 184 s on 8 vCPUs (AMD EPYC).", "r²SCAN+rVV10 points of a first look at a cluster, in the DFT code, 9 runs (55 atoms): 46 to 76 s each on 8 vCPUs (AMD EPYC, Intel Xeon).", "r²SCAN+rVV10 points of a first look at a cluster (first steps chosen on PET-MAD-S v1.6.0, corrected to them), in the DFT code, 3 runs (55 atoms): 65 to 84 s each on 8 vCPUs (AMD EPYC).", "r²SCAN+rVV10 points of a first look at a cluster (first steps chosen on PET-OMat-S v1.0.0, corrected to them), in the DFT code, 9 runs (55 atoms): 52 to 247 s each on 8 vCPUs (AMD EPYC, Intel Xeon).", "r²SCAN+rVV10 points that relax a cluster, in the DFT code, 5 runs (55 atoms): 27 to 125 s each on 8 vCPUs (AMD EPYC, Intel Xeon).", "r²SCAN+rVV10 points that relax a cluster (first steps chosen on PET-OMat-S v1.0.0, corrected to them), in the DFT code (55 atoms): 37 s on 8 vCPUs (AMD EPYC).", "r²SCAN+rVV10 points that relax a cluster, with the search for lower states, in the DFT code, 3 runs (55 atoms): 139 to 426 s each on 16 vCPUs (AMD EPYC, Intel Xeon).", "r²SCAN+rVV10 points that relax a cluster, with the search for lower states (first steps chosen on PET-OMat-S v1.0.0, corrected to them), in the DFT code (55 atoms): 325 s on 16 vCPUs (Intel Xeon).", "PBEsol points that relax a cluster, with the search for lower states, in the DFT code, 2 runs (55 atoms): 117 to 197 s each on 16 vCPUs (Intel Xeon).", "rev-vdW-DF2 points that relax a cluster, with the search for lower states, in the DFT code, 2 runs (55 atoms): 98 to 128 s each on 16 vCPUs (AMD EPYC).", "r²SCAN+rVV10 single points of a cluster lifted off its slab, with the search for lower states, in the DFT code, 2 runs (5 atoms): 65 to 102 s each on 8 vCPUs (AMD EPYC, Intel Xeon)."]}